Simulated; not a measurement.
{"material": "Pm-3m RbCaF₃(100) on P4/nmm SrTiN₂(001)", "family": "junctions of semiconductors and insulators", "design": {"substrate": "SrTiN2", "film": "RbCaF3", "fit": 1}, "method": "One abrupt interface between two stoichiometric slabs in vacuum, at 0 K, with the film strained to the substrate. Indices are on the axes of each space group's standard setting. Each crystal was relaxed beforehand in r²SCAN+rVV10 in VASP. The learned potential PET-MAD ranked its faces and endings, and with D3 chose the arrangement, and but for magnetic metals and some other magnets set the film's thinning and inner displacements and each slab's far face, which DFT holds as they are. r²SCAN+rVV10 in our DFT code (PAW, 480 eV, dipole correction) relaxed up to 6 Å on each side of the interface, and the same atoms of each slab alone, for up to three pairs of endings. The values are those of the pair with the highest work of separation less the cost of its two cuts, which is the potential's less what the bare slabs gain in DFT. Band edges are those of the unstrained bulk crystals in HSE06, plus any spin–orbit shift from r²SCAN in VASP, lined up by the atoms' potentials in each slab's middle, and followed to the interface along any field there.", "check_against_measurements": {"summary": "The valence offsets were compared with published measurements on 103 pairs, whatever face was measured, and the conduction offsets on 40, many of them derived from measured gaps. They were 0.91 and 0.93 eV off (root mean square). Half of the valence offsets were within 0.38 eV, but 19 missed by over 1 eV, and the worst by 3.9 eV. Sorted afterwards, those with a face that is said to be made neutral by a partly filled plane, or with a warning of a field, did no better than predicting no change, and those with a gap of over 6 eV were about 1.2 eV off. The work and the dipole are unchecked. About a fifth of the library was added after this comparison: most of its magnets, ordered alloys and semimetals, every crystal of over 24 atoms, and those with Pr, Nd or a noble gas.", "properties": {"valence offset": {"bar": "missed, with a mean error in a change of 0.92 eV, against a bar of 0.35 and 1.76 for predicting no change", "least_change_taken_as_resolved": "0.95 eV"}, "conduction offset": {"bar": "missed, with a mean error in a change of 0.70 eV, against a bar of 0.35 and 1.42 for predicting no change", "least_change_taken_as_resolved": "0.95 eV"}}}, "warnings": ["Nothing tests how far the two crystals would react in time, or whether this interface could be grown. Other faces, endings or oxygen contents can give very different values."], "substrate": {"formula": "SrTiN2", "space_group": "P4/nmm", "lattice_lengths_A": [3.877, 3.877, 7.692], "face": "(001)", "cells_in_the_ending": 1, "outer_planes_before_relaxing": "SrN, Ti at 1.9 Å, N₂ at 2.6 Å", "on_the_relaxed_bare_face": "each element's outermost atom lies at a depth of 0.0 Å for Sr, 0.1 Å for N and 1.9 Å for Ti", "hse06_gap_eV": 1.92, "r2scan_rvv10_gap_without_spin_orbit_coupling_eV": 1.15, "spin_orbit_coupling_included": true, "bare_ionisation_energy_eV": 3.2, "bare_electron_affinity_eV": 1.29}, "film": {"formula": "RbCaF3", "space_group": "Pm-3m", "lattice_lengths_A": [4.438, 4.438, 4.438], "face": "(100)", "cells_in_the_ending": 1, "outer_planes_before_relaxing": "CaF₂, RbF at 2.2 Å", "on_the_relaxed_bare_face": "each element's outermost atom lies at a depth of 0.0 Å for F, 0.0 Å for Ca and 2.2 Å for Rb", "note": "The lattice lengths are the unstrained crystal's, and the bare levels the strained film's.", "hse06_gap_eV": 8.72, "r2scan_rvv10_gap_without_spin_orbit_coupling_eV": 7.38, "spin_orbit_coupling_included": true, "bare_ionisation_energy_eV": 8.27, "bare_electron_affinity_eV": -0.45}, "fit": "4 cells of RbCaF₃(100) on 5 of SrTiN₂(001), with [001] along [120], in 75.2 Å² and 220 atoms; the film is strained by −2.3% and −2.3% in the plane and +1.1% along its normal", "values": {"valence_offset_eV": -5.44, "conduction_offset_eV": 1.36, "work_of_separation_J_per_m2": 0.85, "shortest_distance_across_A": 2.47, "interface_dipole_eV": -0.37, "alignment": "straddling (type I), with the lower conduction edge in SrTiN₂ and the higher valence edge in SrTiN₂"}, "standard_errors": {}, "definitions": {"valence_offset_eV": "The film's valence edge less the substrate's.", "conduction_offset_eV": "The film's conduction edge less the substrate's.", "work_of_separation_J_per_m2": "The energy to part the interface into two relaxed slabs, with the film still strained.", "shortest_distance_across_A": "The shortest distance between an atom of the substrate and one of the film.", "interface_dipole_eV": "How far joining raises the film's levels against the substrate's, from where a common vacuum level puts them."}, "search": ["the learned potential PET-MAD, with D3's dispersion, relaxed 32 placings of 2 pairs of endings, and has a work of separation of 1.03 J/m² for this one", "SrTiN₂ ends, before relaxing and in one cell of its face, in SrN, Ti at 1.9 Å, N₂ at 2.6 Å", "RbCaF₃ ends, before relaxing and in one cell of its face, in CaF₂, RbF at 2.2 Å"], "other_endings": ["in the same DFT with RbCaF₃ ending in RbF, CaF₂ at 2.2 Å, which ranks 0.40 J/m² behind: valence offset −6.07 eV, conduction offset +0.73 eV, dipole −1.13 eV and work of separation 0.43 J/m², with a bare ionisation energy of 8.14 eV for RbCaF₃ and F–Sr nearest across (its joined cell's furthest atom, of F, moved 0.62 Å)"], "bonding": "shortest distance across 2.47 Å (F–Sr, the film's atom first); contacts within 1.17 times their covalent radii and 0.7 Å of both atoms' shortest: F–Sr 8.0 per nm² at 2.47–2.57 Å, Ca–N 5.3 per nm² at 2.58–2.60 Å", "structure": {"cell_A": [[3.877, 7.754, 0.0], [-7.754, 3.877, 0.0], [0.0, 0.0, 57.6]], "symbols": "Sr N Ti N N Ti N Sr Sr N Ti N N Ti N Sr Sr N Ti N N Ti N Sr Sr N Ti N N Ti N Sr Sr N Ti N N Ti N Sr Sr N Ti N N Ti N Sr Sr N Ti N N Ti N Sr Sr N Ti N N Ti N Sr Sr N Ti N N Ti N Sr Sr N Ti N N Ti N Sr Sr N Ti N N Ti N Sr Sr N Ti N N Ti N Sr Sr N Ti N N Ti N Sr Sr N Ti N N Ti N Sr Sr N Ti N N Ti N Sr Rb F Ca F F Rb F Ca F F Rb F Ca F F Rb F Ca F F Rb F Ca F F Rb F Ca F F Rb F Ca F F Rb F Ca F F Rb F Ca F F Rb F Ca F F Rb F Ca F F Rb F Ca F F Rb F Ca F F Rb F Ca F F Rb F Ca F F Rb F Ca F F Rb F Ca F F Rb F Ca F F Rb F Ca F F Rb F Ca F F", "substrate_atoms": 120, "positions_from_the_learned_potential_A": [[-3.87, 5.82, 7.19], [-1.93, 3.88, 7.35], [-1.94, 3.88, 9.16], [-3.88, 3.88, 9.82], [-1.94, 5.82, 9.82], [-3.88, 5.82, 10.48], [-3.88, 5.82, 12.31], [-1.94, 3.88, 12.41], [-3.88, 5.82, 14.9], [-1.94, 3.88, 15.01], [-1.94, 3.88, 16.84], [-3.88, 3.88, 17.51], [-1.94, 5.82, 17.51], [-3.88, 5.82, 18.17], [-3.88, 5.82, 20.0], [-1.94, 3.88, 20.11], [-3.88, 5.82, 22.6], [-1.94, 3.88, 22.7], [-1.94, 3.91, 24.53], [-3.9, 3.91, 25.12], [-1.94, 5.82, 25.38], [-3.96, 5.81, 25.88], [-4.05, 5.69, 27.7], [-2.08, 3.97, 27.72], [-3.87, 9.7, 7.19], [-1.93, 7.75, 7.35], [-1.94, 7.76, 9.16], [-3.88, 7.76, 9.82], [-1.94, 9.7, 9.82], [-3.88, 9.69, 10.48], [-3.88, 9.69, 12.31], [-1.94, 7.75, 12.41], [-3.88, 9.69, 14.9], [-1.94, 7.75, 15.01], [-1.94, 7.75, 16.84], [-3.88, 7.75, 17.51], [-1.94, 9.69, 17.51], [-3.88, 9.69, 18.17], [-3.88, 9.69, 20.0], [-1.94, 7.75, 20.11], [-3.88, 9.69, 22.6], [-1.94, 7.75, 22.7], [-1.94, 7.73, 24.53], [-3.89, 7.72, 25.15], [-1.96, 9.67, 25.11], [-3.87, 9.63, 25.88], [-3.73, 9.53, 27.69], [-1.83, 7.67, 27.71], [0.01, 1.94, 7.19], [-5.81, 3.88, 7.35], [-5.81, 3.88, 9.16], [-0.0, 0.0, 9.82], [-5.82, 5.82, 9.82], [-0.0, 1.94, 10.48], [-0.0, 1.94, 12.31], [-5.82, 3.88, 12.41], [-0.0, 1.94, 14.9], [-5.82, 3.88, 15.01], [-5.82, 3.88, 16.84], [0.0, 0.0, 17.51], [-5.82, 5.82, 17.51], [-0.0, 1.94, 18.17], [-0.0, 1.94, 20.0], [-5.82, 3.88, 20.11], [-0.0, 1.94, 22.6], [-5.82, 3.88, 22.7], [-5.84, 3.88, 24.53], [-7.75, 3.88, 25.36], [-5.86, 5.82, 25.16], [-0.01, 2.01, 25.9], [-0.13, 2.09, 27.73], [-5.86, 3.72, 27.74], [0.01, 5.82, 7.19], [-5.81, 7.75, 7.35], [-5.81, 7.76, 9.16], [-0.0, 3.88, 9.82], [1.93, 5.82, 9.82], [-0.0, 5.82, 10.48], [-0.0, 5.82, 12.31], [1.94, 3.88, 12.41], [-0.0, 5.82, 14.9], [1.94, 3.88, 15.01], [1.94, 3.88, 16.84], [-0.0, 3.88, 17.51], [1.94, 5.82, 17.51], [-0.0, 5.82, 18.17], [-0.0, 5.82, 20.0], [1.94, 3.88, 20.11], [-0.0, 5.82, 22.6], [1.94, 3.88, 22.7], [1.93, 3.88, 24.54], [0.0, 3.92, 25.19], [1.98, 5.81, 25.16], [0.08, 5.84, 25.89], [0.16, 5.98, 27.71], [1.92, 3.92, 28.22], [-3.87, 1.94, 7.19], [1.94, 7.75, 7.35], [1.94, 7.76, 9.16], [-0.0, 7.76, 9.82], [-1.94, 1.94, 9.82], [-3.88, 1.94, 10.48], [-0.0, 9.69, 12.31], [1.94, 7.75, 12.41], [-0.0, 9.69, 14.9], [1.94, 7.75, 15.01], [1.94, 7.75, 16.84], [-0.0, 7.75, 17.51], [-1.94, 1.94, 17.51], [-0.0, 9.69, 18.17], [-0.0, 9.69, 20.0], [1.94, 7.75, 20.11], [-0.0, 9.69, 22.6], [1.94, 7.75, 22.7], [1.97, 7.76, 24.54], [0.02, 7.73, 25.1], [-1.9, 1.97, 25.11], [0.01, 9.68, 25.74], [0.0, 9.69, 27.49], [2.06, 7.86, 27.87], [-1.97, 5.84, 50.24], [0.94, 6.81, 50.41], [0.93, 6.81, 48.18], [-1.01, 7.77, 48.16], [-0.04, 4.87, 48.15], [-1.98, 5.83, 45.91], [0.94, 6.81, 45.93], [0.94, 6.81, 43.7], [-1.0, 7.77, 43.7], [-0.03, 4.87, 43.7], [-1.97, 5.84, 41.46], [0.94, 6.81, 41.46], [0.94, 6.81, 39.21], [-1.0, 7.77, 39.21], [-0.03, 4.87, 39.21], [-1.97, 5.84, 36.97], [0.94, 6.81, 36.97], [0.94, 6.81, 34.73], [-1.0, 7.77, 34.73], [-0.03, 4.87, 34.73], [-1.95, 5.81, 32.77], [0.68, 6.75, 32.46], [0.45, 6.58, 30.25], [-1.55, 7.59, 30.14], [0.47, 4.37, 30.28], [-3.91, 1.96, 50.24], [-1.0, 2.94, 50.41], [-1.01, 2.93, 48.18], [-2.95, 3.89, 48.16], [-1.98, 0.99, 48.15], [-3.92, 1.96, 45.91], [-1.0, 2.93, 45.93], [-1.0, 2.93, 43.7], [-2.94, 3.9, 43.7], [-1.97, 0.99, 43.7], [-3.91, 1.96, 41.46], [-1.0, 2.93, 41.46], [-1.0, 2.93, 39.21], [-2.94, 3.9, 39.21], [-1.97, 0.99, 39.21], [-3.91, 1.96, 36.97], [-1.0, 2.93, 36.97], [-1.0, 2.93, 34.73], [-2.94, 3.9, 34.73], [-1.97, 0.99, 34.73], [-3.91, 1.98, 32.49], [-1.04, 2.78, 32.47], [-0.77, 2.51, 30.27], [-2.41, 4.14, 30.12], [1.5, 8.69, 30.15], [1.9, 3.9, 50.24], [-2.94, 8.75, 50.41], [-2.95, 8.74, 48.18], [2.87, 5.83, 48.16], [-3.92, 6.81, 48.15], [1.9, 3.9, 45.91], [-2.94, 8.75, 45.93], [-2.94, 8.74, 43.7], [2.88, 5.84, 43.7], [-3.91, 6.81, 43.7], [1.91, 3.9, 41.46], [-2.94, 8.74, 41.46], [-2.94, 8.74, 39.21], [2.88, 5.84, 39.21], [-3.91, 6.81, 39.21], [1.91, 3.9, 36.97], [-2.94, 8.74, 36.97], [-2.94, 8.74, 34.73], [2.88, 5.84, 34.73], [-3.91, 6.81, 34.73], [1.9, 3.86, 32.64], [-3.0, 8.99, 32.45], [-3.18, 9.22, 30.23], [2.65, 6.36, 30.21], [-4.42, 7.36, 30.27], [-0.03, 0.03, 50.24], [-4.88, 4.87, 50.41], [-4.88, 4.87, 48.18], [0.93, 1.96, 48.16], [-5.86, 2.93, 48.15], [-0.04, 0.02, 45.91], [-4.88, 4.87, 45.93], [-4.88, 4.87, 43.7], [0.94, 1.96, 43.7], [-5.85, 2.93, 43.7], [-0.03, 0.02, 41.46], [-4.88, 4.87, 41.46], [-4.88, 4.87, 39.21], [0.94, 1.96, 39.21], [-5.85, 2.93, 39.21], [-0.03, 0.02, 36.97], [-4.88, 4.87, 36.97], [-4.88, 4.87, 34.73], [0.94, 1.96, 34.73], [-5.85, 2.93, 34.73], [3.81, 7.78, 32.7], [-4.52, 4.9, 32.47], [-4.43, 5.14, 30.26], [-6.6, 5.47, 30.62], [-5.5, 3.09, 30.07]], "relaxed_positions_A": [[-3.87, 5.82, 7.19], [-1.93, 3.88, 7.35], [-1.94, 3.88, 9.16], [-3.88, 3.88, 9.82], [-1.94, 5.82, 9.82], [-3.88, 5.82, 10.48], [-3.88, 5.82, 12.31], [-1.94, 3.88, 12.41], [-3.88, 5.82, 14.9], [-1.94, 3.88, 15.01], [-1.94, 3.88, 16.84], [-3.88, 3.88, 17.51], [-1.94, 5.82, 17.51], [-3.88, 5.82, 18.17], [-3.88, 5.82, 20.0], [-1.94, 3.88, 20.11], [-3.88, 5.82, 22.6], [-1.94, 3.88, 22.7], [-1.94, 3.9, 24.52], [-3.9, 3.9, 25.14], [-1.94, 5.82, 25.34], [-3.95, 5.81, 25.88], [-4.03, 5.69, 27.71], [-2.06, 3.96, 27.68], [-3.87, 9.7, 7.19], [-1.93, 7.75, 7.35], [-1.94, 7.76, 9.16], [-3.88, 7.76, 9.82], [-1.94, 9.7, 9.82], [-3.88, 9.69, 10.48], [-3.88, 9.69, 12.31], [-1.94, 7.75, 12.41], [-3.88, 9.69, 14.9], [-1.94, 7.75, 15.01], [-1.94, 7.75, 16.84], [-3.88, 7.75, 17.51], [-1.94, 9.69, 17.51], [-3.88, 9.69, 18.17], [-3.88, 9.69, 20.0], [-1.94, 7.75, 20.11], [-3.88, 9.69, 22.6], [-1.94, 7.75, 22.7], [-1.94, 7.74, 24.52], [-3.88, 7.73, 25.18], [-1.97, 9.67, 25.15], [-3.88, 9.64, 25.89], [-3.78, 9.57, 27.72], [-1.83, 7.68, 27.68], [0.01, 1.94, 7.19], [-5.81, 3.88, 7.35], [-5.81, 3.88, 9.16], [-0.0, 0.0, 9.82], [-5.82, 5.82, 9.82], [-0.0, 1.94, 10.48], [0.0, 1.94, 12.31], [-5.82, 3.88, 12.41], [0.0, 1.94, 14.9], [-5.82, 3.88, 15.01], [-5.82, 3.88, 16.84], [0.0, 0.0, 17.51], [-5.82, 5.82, 17.51], [0.0, 1.94, 18.17], [0.0, 1.94, 20.0], [-5.82, 3.88, 20.11], [0.0, 1.94, 22.6], [-5.82, 3.88, 22.7], [-5.84, 3.88, 24.52], [-7.76, 3.88, 25.34], [-5.85, 5.82, 25.17], [-0.0, 2.0, 25.9], [-0.1, 2.07, 27.73], [-5.87, 3.73, 27.69], [0.01, 5.82, 7.19], [-5.81, 7.75, 7.35], [-5.81, 7.76, 9.16], [-0.0, 3.88, 9.82], [1.93, 5.82, 9.82], [-0.0, 5.82, 10.48], [0.0, 5.82, 12.31], [1.94, 3.88, 12.41], [0.0, 5.82, 14.9], [1.94, 3.88, 15.01], [1.94, 3.88, 16.84], [0.0, 3.88, 17.51], [1.94, 5.82, 17.51], [0.0, 5.82, 18.17], [0.0, 5.82, 20.0], [1.94, 3.88, 20.11], [0.0, 5.82, 22.6], [1.94, 3.88, 22.7], [1.94, 3.88, 24.53], [0.0, 3.91, 25.18], [1.97, 5.82, 25.17], [0.06, 5.83, 25.88], [0.14, 5.96, 27.71], [1.93, 3.9, 28.17], [-3.87, 1.94, 7.19], [1.94, 7.75, 7.35], [1.94, 7.76, 9.16], [-0.0, 7.76, 9.82], [-1.94, 1.94, 9.82], [-3.88, 1.94, 10.48], [0.0, 9.69, 12.31], [1.94, 7.75, 12.41], [0.0, 9.69, 14.9], [1.94, 7.75, 15.01], [1.94, 7.75, 16.84], [0.0, 7.75, 17.51], [-1.94, 1.94, 17.51], [0.0, 9.69, 18.17], [0.0, 9.69, 20.0], [1.94, 7.75, 20.11], [0.0, 9.69, 22.6], [1.94, 7.75, 22.7], [1.96, 7.76, 24.52], [0.02, 7.73, 25.13], [-1.91, 1.96, 25.15], [0.0, 9.69, 25.76], [-0.0, 9.69, 27.52], [2.0, 7.89, 27.73], [-1.97, 5.83, 50.18], [0.94, 6.8, 50.35], [0.94, 6.8, 48.12], [-1.0, 7.76, 48.1], [-0.04, 4.86, 48.09], [-1.97, 5.82, 45.85], [0.94, 6.8, 45.87], [0.94, 6.8, 43.64], [-1.0, 7.76, 43.64], [-0.03, 4.86, 43.64], [-1.96, 5.83, 41.4], [0.94, 6.8, 41.4], [0.94, 6.8, 39.15], [-1.0, 7.76, 39.15], [-0.03, 4.86, 39.15], [-1.96, 5.83, 36.91], [0.94, 6.8, 36.91], [0.94, 6.8, 34.67], [-1.0, 7.76, 34.67], [-0.03, 4.86, 34.67], [-1.95, 5.81, 32.65], [0.61, 6.78, 32.44], [0.49, 6.54, 30.21], [-1.51, 7.6, 30.12], [0.46, 4.34, 30.24], [-3.91, 1.95, 50.18], [-0.99, 2.93, 50.35], [-1.0, 2.92, 48.12], [-2.94, 3.88, 48.1], [-1.98, 0.98, 48.09], [-3.91, 1.95, 45.85], [-1.0, 2.92, 45.87], [-1.0, 2.92, 43.64], [-2.93, 3.89, 43.64], [-1.96, 0.98, 43.64], [-3.9, 1.95, 41.4], [-1.0, 2.92, 41.4], [-1.0, 2.92, 39.15], [-2.93, 3.89, 39.15], [-1.96, 0.98, 39.15], [-3.9, 1.95, 36.91], [-1.0, 2.92, 36.91], [-1.0, 2.92, 34.67], [-2.93, 3.89, 34.67], [-1.96, 0.98, 34.67], [-3.9, 1.96, 32.29], [-1.04, 2.75, 32.43], [-0.73, 2.47, 30.21], [-2.42, 4.07, 30.12], [1.62, 8.57, 30.09], [1.91, 3.89, 50.18], [-2.93, 8.74, 50.35], [-2.94, 8.73, 48.12], [2.87, 5.82, 48.1], [-3.91, 6.8, 48.09], [1.91, 3.89, 45.85], [-2.93, 8.74, 45.87], [-2.93, 8.73, 43.64], [2.88, 5.83, 43.64], [-3.9, 6.8, 43.64], [1.91, 3.89, 41.4], [-2.93, 8.73, 41.4], [-2.93, 8.73, 39.15], [2.88, 5.83, 39.15], [-3.9, 6.8, 39.15], [1.91, 3.89, 36.91], [-2.93, 8.73, 36.91], [-2.93, 8.73, 34.67], [2.88, 5.83, 34.67], [-3.9, 6.8, 34.67], [1.92, 3.89, 32.53], [-2.91, 8.93, 32.42], [-3.18, 9.2, 30.2], [2.64, 6.17, 30.58], [-4.38, 7.33, 30.23], [-0.03, 0.02, 50.18], [-4.87, 4.86, 50.35], [-4.88, 4.86, 48.12], [0.94, 1.95, 48.1], [-5.85, 2.92, 48.09], [-0.03, 0.01, 45.85], [-4.87, 4.86, 45.87], [-4.87, 4.86, 43.64], [0.94, 1.95, 43.64], [-5.84, 2.92, 43.64], [-0.03, 0.01, 41.4], [-4.87, 4.86, 41.4], [-4.87, 4.86, 39.15], [0.94, 1.95, 39.15], [-5.84, 2.92, 39.15], [-0.03, 0.01, 36.91], [-4.87, 4.86, 36.91], [-4.87, 4.86, 34.67], [0.94, 1.95, 34.67], [-5.84, 2.92, 34.67], [3.82, 7.76, 32.61], [-4.49, 4.86, 32.44], [-4.42, 5.13, 30.22], [-6.56, 5.53, 30.7], [-5.55, 3.12, 30.07]], "largest_force_eV_per_A": 0.045}, "notes_on_the_results": {"warnings": ["In the slab of RbCaF₃, the elements' potentials have shifted from the bulk's by amounts that differ by 0.35 eV, and their mean places its edges."]}, "run_times": ["structure search with the learned potential PET-MAD and D3 (220 atoms): 311 s on 16 vCPUs (AMD EPYC).", "r²SCAN+rVV10 potentials and edges of a bulk crystal in our DFT code, 2 runs (5 to 8 atoms): 3 to 14 s each on 16 vCPUs (AMD EPYC).", "HSE06 band edges of a bulk crystal in our DFT code, 2 runs (5 to 8 atoms): 4 to 7 s each on 16 vCPUs (AMD EPYC, Intel Xeon).", "r²SCAN+rVV10 relaxation of a slab in our DFT code, 4 runs (100 to 220 atoms): 73 to 855 s each on 16 vCPUs (Intel Xeon).", "r²SCAN+rVV10 single point of a slab in our DFT code, 2 runs (220 atoms): 328 to 394 s each on 60 vCPUs (Intel Xeon).", "r²SCAN+rVV10 single point of a slab in our DFT code, 3 runs (100 to 120 atoms): 107 to 479 s each on 16 vCPUs (Intel Xeon).", "r²SCAN+rVV10 relaxation of a slab in our DFT code (220 atoms): 1,844 s on 16 vCPUs (Intel Xeon)."]}